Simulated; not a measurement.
{"material": "Pm-3m Sr₃BiN(110) on F-43m InSb(110)", "family": "junctions of semiconductors and insulators", "design": {"substrate": "InSb", "film": "Sr3BiN", "fit": 1}, "method": "One abrupt interface between two stoichiometric slabs in vacuum, at 0 K, with the film strained to the substrate. Indices are on the axes of each space group's standard setting. Each crystal was relaxed beforehand in r²SCAN+rVV10 in VASP. The learned potential PET-MAD ranked its faces and endings, and with D3 chose the arrangement, and but for magnetic metals and some other magnets set the film's thinning and inner displacements and each slab's far face, which DFT holds as they are. r²SCAN+rVV10 in our DFT code (PAW, 480 eV, dipole correction) relaxed up to 6 Å on each side of the interface, and the same atoms of each slab alone, for up to three pairs of endings. The values are those of the pair with the highest work of separation less the cost of its two cuts, which is the potential's less what the bare slabs gain in DFT. Band edges are those of the unstrained bulk crystals in HSE06, plus any spin–orbit shift, lined up by the atoms' potentials in each slab's middle, and followed to the interface along any field there. The spin–orbit shifts of InSb and Sr₃BiN are HSE06's own, on that build. They're how far the whole zone's edges move, against the mean potential, when the coupling is turned on.", "check_against_measurements": {"summary": "The valence offsets were compared with published measurements on 103 pairs, whatever face was measured, and the conduction offsets on 40, many of them derived from measured gaps. They were 0.91 and 0.93 eV off (root mean square). Half of the valence offsets were within 0.38 eV, but 19 missed by over 1 eV, and the worst by 3.9 eV. Sorted afterwards, those with a face that is said to be made neutral by a partly filled plane, or with a warning of a field, did no better than predicting no change, and those with a gap of over 6 eV were about 1.2 eV off. The work and the dipole are unchecked. About a fifth of the library was added after this comparison: most of its magnets, ordered alloys and semimetals, every crystal of over 24 atoms, and those with Pr, Nd or a noble gas.", "properties": {"valence offset": {"bar": "missed, with a mean error in a change of 0.92 eV, against a bar of 0.35 and 1.76 for predicting no change", "least_change_taken_as_resolved": "0.95 eV"}, "conduction offset": {"bar": "missed, with a mean error in a change of 0.70 eV, against a bar of 0.35 and 1.42 for predicting no change", "least_change_taken_as_resolved": "0.95 eV"}}}, "known_limit": "Our DFT code often warns that a k-mesh, which is shifted off Γ, lacks the crystal's symmetry. For 107 bulk crystals with that warning, the HSE06 gaps were within 0.1 eV of VASP's. Its effect on the slabs is untested.", "warnings": ["Nothing tests how far the two crystals would react in time, or whether this interface could be grown. Other faces, endings or oxygen contents can give very different values."], "caution": "Some of these results are doubtful; see the notes after them.", "substrate": {"formula": "InSb", "space_group": "F-43m", "lattice_lengths_A": [6.528, 6.528, 6.528], "face": "(110)", "cells_in_the_ending": 1, "outer_planes_before_relaxing": "InSb, InSb at 2.3 Å", "on_the_relaxed_bare_face": "each element's outermost atom lies at a depth of 0.0 Å for Sb and 0.8 Å for In", "hse06_gap_eV": 0.06, "r2scan_rvv10_gap_without_spin_orbit_coupling_eV": 0.09, "spin_orbit_coupling_included": true, "bare_ionisation_energy_eV": 4.58, "bare_electron_affinity_eV": 4.52}, "film": {"formula": "Sr3BiN", "space_group": "Pm-3m", "lattice_lengths_A": [5.209, 5.209, 5.209], "face": "(110)", "cells_in_the_ending": 1, "outer_planes_before_relaxing": "Sr, SrBiN at 1.8 Å (the cut goes through a plane of Sr₂, and leaves it partly filled, with Sr)", "on_the_relaxed_bare_face": "each element's outermost atom lies at a depth of 0.0 Å for Sr, 1.4 Å for N and 1.5 Å for Bi", "note": "The lattice lengths are the unstrained crystal's, and the bare levels the strained film's.", "hse06_gap_eV": 0.58, "r2scan_rvv10_gap_without_spin_orbit_coupling_eV": 0.55, "spin_orbit_coupling_included": true, "bare_ionisation_energy_eV": 1.9, "bare_electron_affinity_eV": 1.32}, "fit": "3 cells of Sr₃BiN(110) on 4 of InSb(110), with [1-11] along [1-10], in 120.5 Å² and 170 atoms; the film is strained by +2.3% and +2.3% in the plane and −0.9% along its normal", "values": {"valence_offset_eV": 0.13, "conduction_offset_eV": 0.64, "work_of_separation_J_per_m2": 0.67, "shortest_distance_across_A": 2.13, "interface_dipole_eV": -2.55, "alignment": "a broken gap (type III), with the lower conduction edge in InSb and the higher valence edge in Sr₃BiN"}, "standard_errors": {"valence_offset_eV": 0.2, "conduction_offset_eV": 0.2, "interface_dipole_eV": 0.2}, "definitions": {"valence_offset_eV": "The film's valence edge less the substrate's.", "conduction_offset_eV": "The film's conduction edge less the substrate's.", "work_of_separation_J_per_m2": "The energy to part the interface into two relaxed slabs, with the film still strained.", "shortest_distance_across_A": "The shortest distance between an atom of the substrate and one of the film.", "interface_dipole_eV": "How far joining raises the film's levels against the substrate's, from where a common vacuum level puts them.", "standard_errors": "Rough allowances for tied endings, a field in a slab, charge in r²SCAN's bands or a semimetal's gap on the k-mesh. They aren't statistical, and leave out the method's own error."}, "search": ["the learned potential PET-MAD, with D3's dispersion, relaxed 32 placings, and has a work of separation of 0.75 J/m² for this one", "InSb ends, before relaxing and in one cell of its face, in InSb, InSb at 2.3 Å", "Sr₃BiN ends, before relaxing and in one cell of its face, in Sr, SrBiN at 1.8 Å (the cut goes through a plane of Sr₂, and leaves it partly filled, with Sr)"], "other_endings": [], "bonding": "shortest distance across 2.13 Å (N–In, the film's atom first); contacts within 1.17 times their covalent radii and 0.7 Å of both atoms' shortest: N–In 0.8 per nm² at 2.13 Å, Bi–In 0.8 per nm² at 3.07 Å, Sr–Sb 6.6 per nm² at 3.11–3.89 Å, Sr–In 5.0 per nm² at 3.34–3.65 Å", "structure": {"cell_A": [[9.231, 0.0, 0.0], [0.0, 13.055, 0.0], [0.0, 0.0, 57.6]], "symbols": "In Sb In Sb In Sb In Sb In Sb In Sb In Sb In Sb In Sb In Sb In Sb In Sb In Sb In Sb In Sb In Sb In Sb In Sb In Sb In Sb In Sb In Sb In Sb In Sb In Sb In Sb In Sb In Sb In Sb In Sb In Sb In Sb In Sb In Sb In Sb In Sb In Sb In Sb In Sb In Sb Sr Sr Bi N Sr Sr Sr Bi N Sr Sr Sr Bi N Sr Sr Sr Bi N Sr Sr Sr Bi N Sr Sr Sr Bi N Sr Sr Sr Bi N Sr Sr Sr Bi N Sr Sr Sr Bi N Sr Sr Sr Bi N Sr Sr Sr Bi N Sr Sr Sr Bi N Sr Sr Sr Bi N Sr Sr Sr Bi N Sr Sr Sr Bi N Sr Sr Sr Bi N Sr Sr Sr Bi N Sr Sr Sr Bi N Sr", "substrate_atoms": 80, "positions_from_the_learned_potential_A": [[2.3, 3.73, 7.73], [0.0, 5.1, 6.91], [0.01, 13.0, 9.41], [2.31, 1.58, 9.51], [2.31, 3.26, 11.78], [0.0, 4.9, 11.78], [0.0, 0.0, 14.09], [2.31, 1.63, 14.09], [2.31, 3.26, 16.4], [0.0, 4.9, 16.4], [0.0, 0.0, 18.7], [2.31, 1.63, 18.7], [2.31, 3.26, 21.01], [0.0, 4.9, 21.01], [0.0, 0.0, 23.32], [2.31, 1.63, 23.32], [2.2, 3.19, 25.65], [9.17, 4.86, 25.62], [0.03, 0.12, 28.12], [2.17, 2.0, 28.23], [2.3, 10.26, 7.73], [0.0, 11.63, 6.91], [0.01, 6.47, 9.41], [2.31, 8.11, 9.51], [2.31, 9.79, 11.78], [0.0, 11.42, 11.78], [0.0, 6.53, 14.09], [2.31, 8.16, 14.09], [2.31, 9.79, 16.4], [0.0, 11.42, 16.4], [0.0, 6.53, 18.7], [2.31, 8.16, 18.7], [2.31, 9.79, 21.01], [0.0, 11.42, 21.01], [0.0, 6.53, 23.32], [2.31, 8.16, 23.32], [2.38, 10.11, 25.31], [9.23, 11.53, 25.73], [0.43, 6.56, 27.88], [2.52, 8.61, 27.6], [6.92, 3.73, 7.73], [4.62, 5.1, 6.91], [4.62, 13.0, 9.41], [6.93, 1.58, 9.51], [6.92, 3.26, 11.78], [4.62, 4.9, 11.78], [4.62, 0.0, 14.09], [6.92, 1.63, 14.09], [6.92, 3.26, 16.4], [4.62, 4.9, 16.4], [4.62, 0.0, 18.7], [6.92, 1.63, 18.7], [6.92, 3.26, 21.01], [4.62, 4.9, 21.01], [4.62, 0.0, 23.32], [6.92, 1.63, 23.32], [6.86, 3.17, 25.64], [4.56, 4.8, 25.59], [4.12, 0.1, 28.64], [6.7, 1.42, 27.86], [6.92, 10.26, 7.73], [4.62, 11.63, 6.91], [4.62, 6.47, 9.41], [6.93, 8.11, 9.51], [6.92, 9.79, 11.78], [4.62, 11.42, 11.78], [4.62, 6.53, 14.09], [6.92, 8.16, 14.09], [6.92, 9.79, 16.4], [4.62, 11.42, 16.4], [4.62, 6.53, 18.7], [6.92, 8.16, 18.7], [6.92, 9.79, 21.01], [4.62, 11.42, 21.01], [4.62, 6.53, 23.32], [6.92, 8.16, 23.32], [6.93, 9.85, 25.62], [4.65, 11.66, 25.88], [4.87, 7.17, 27.0], [7.25, 8.18, 27.98], [9.22, 9.19, 50.69], [5.87, 8.29, 49.27], [8.96, 6.11, 49.2], [7.71, 10.25, 49.26], [2.79, 7.21, 47.71], [8.98, 9.36, 47.28], [9.08, 6.02, 45.65], [6.01, 8.19, 45.65], [1.39, 8.19, 45.65], [9.08, 9.28, 43.83], [2.93, 7.11, 43.83], [6.01, 8.19, 42.0], [9.08, 6.02, 42.0], [7.55, 10.37, 42.0], [2.93, 7.11, 40.18], [9.08, 9.28, 40.18], [9.08, 6.02, 38.35], [6.01, 8.19, 38.35], [1.39, 8.19, 38.35], [9.08, 9.28, 36.53], [2.93, 7.11, 36.53], [6.06, 8.18, 34.79], [9.04, 6.06, 34.83], [7.51, 10.42, 34.7], [2.81, 7.3, 33.24], [9.02, 9.42, 32.74], [8.84, 6.37, 31.22], [5.82, 8.3, 31.38], [1.51, 8.05, 31.36], [3.03, 6.67, 29.97], [3.07, 0.48, 50.69], [8.95, 12.65, 49.27], [2.8, 10.46, 49.2], [1.56, 1.54, 49.26], [5.87, 11.56, 47.71], [2.82, 0.66, 47.28], [2.93, 10.37, 45.65], [9.08, 12.55, 45.65], [4.47, 12.55, 45.65], [2.93, 0.58, 43.83], [6.01, 11.46, 43.83], [9.08, 12.55, 42.0], [2.93, 10.37, 42.0], [1.39, 1.67, 42.0], [6.01, 11.46, 40.18], [2.93, 0.58, 40.18], [2.93, 10.37, 38.35], [9.08, 12.55, 38.35], [4.47, 12.55, 38.35], [2.93, 0.58, 36.53], [6.01, 11.46, 36.53], [9.05, 12.58, 34.71], [2.86, 10.48, 34.76], [1.39, 1.61, 34.71], [5.86, 11.44, 32.85], [2.74, 0.61, 32.64], [2.69, 10.21, 30.65], [8.99, 12.52, 31.12], [4.59, 12.32, 30.55], [6.47, 11.09, 29.27], [6.15, 4.83, 50.69], [2.8, 3.94, 49.27], [5.88, 1.76, 49.2], [4.63, 5.89, 49.26], [8.95, 2.85, 47.71], [5.9, 5.01, 47.28], [6.01, 1.67, 45.65], [2.93, 3.84, 45.65], [7.55, 3.84, 45.65], [6.01, 4.93, 43.83], [9.08, 2.75, 43.83], [2.93, 3.84, 42.0], [6.01, 1.67, 42.0], [4.47, 6.02, 42.0], [9.08, 2.75, 40.18], [6.01, 4.93, 40.18], [6.01, 1.67, 38.35], [2.93, 3.84, 38.35], [7.55, 3.84, 38.35], [6.01, 4.93, 36.53], [9.08, 2.75, 36.53], [2.99, 3.79, 34.74], [5.98, 1.62, 34.7], [4.48, 6.02, 34.84], [9.06, 2.9, 32.9], [5.87, 5.05, 32.73], [6.01, 1.96, 31.03], [2.82, 3.75, 31.35], [7.59, 3.93, 31.26], [8.71, 3.6, 29.18]], "relaxed_positions_A": [[2.3, 3.73, 7.73], [0.0, 5.1, 6.91], [0.01, 13.0, 9.41], [2.31, 1.58, 9.51], [2.31, 3.26, 11.78], [0.0, 4.9, 11.78], [0.0, 0.0, 14.09], [2.31, 1.63, 14.09], [2.31, 3.26, 16.4], [0.0, 4.9, 16.4], [0.0, 0.0, 18.7], [2.31, 1.63, 18.7], [2.31, 3.26, 21.01], [0.0, 4.9, 21.01], [0.0, 0.0, 23.32], [2.31, 1.63, 23.32], [2.23, 3.21, 25.64], [9.19, 4.89, 25.63], [0.01, 0.11, 28.15], [2.2, 1.96, 28.19], [2.3, 10.26, 7.73], [0.0, 11.63, 6.91], [0.01, 6.47, 9.41], [2.31, 8.11, 9.51], [2.31, 9.79, 11.78], [0.0, 11.42, 11.78], [0.0, 6.53, 14.09], [2.31, 8.16, 14.09], [2.31, 9.79, 16.4], [0.0, 11.42, 16.4], [0.0, 6.53, 18.7], [2.31, 8.16, 18.7], [2.31, 9.79, 21.01], [0.0, 11.42, 21.01], [0.0, 6.53, 23.32], [2.31, 8.16, 23.32], [2.41, 10.09, 25.34], [9.25, 11.53, 25.73], [0.39, 6.54, 27.95], [2.45, 8.6, 27.66], [6.92, 3.73, 7.73], [4.62, 5.1, 6.91], [4.62, 13.0, 9.41], [6.93, 1.58, 9.51], [6.92, 3.26, 11.78], [4.62, 4.9, 11.78], [4.62, 0.0, 14.09], [6.92, 1.63, 14.09], [6.92, 3.26, 16.4], [4.62, 4.9, 16.4], [4.62, 0.0, 18.7], [6.92, 1.63, 18.7], [6.92, 3.26, 21.01], [4.62, 4.9, 21.01], [4.62, 0.0, 23.32], [6.92, 1.63, 23.32], [6.9, 3.18, 25.65], [4.58, 4.82, 25.6], [4.15, 0.06, 28.67], [6.7, 1.42, 27.86], [6.92, 10.26, 7.73], [4.62, 11.63, 6.91], [4.62, 6.47, 9.41], [6.93, 8.11, 9.51], [6.92, 9.79, 11.78], [4.62, 11.42, 11.78], [4.62, 6.53, 14.09], [6.92, 8.16, 14.09], [6.92, 9.79, 16.4], [4.62, 11.42, 16.4], [4.62, 6.53, 18.7], [6.92, 8.16, 18.7], [6.92, 9.79, 21.01], [4.62, 11.42, 21.01], [4.62, 6.53, 23.32], [6.92, 8.16, 23.32], [6.91, 9.89, 25.59], [4.65, 11.68, 25.87], [4.82, 7.18, 27.06], [7.26, 8.18, 27.89], [9.21, 9.18, 50.73], [5.86, 8.29, 49.31], [8.95, 6.11, 49.24], [7.7, 10.24, 49.3], [2.78, 7.2, 47.76], [8.97, 9.35, 47.32], [9.07, 6.01, 45.69], [6.0, 8.19, 45.69], [1.38, 8.19, 45.69], [9.07, 9.28, 43.87], [2.92, 7.1, 43.87], [6.0, 8.19, 42.04], [9.07, 6.01, 42.04], [7.54, 10.36, 42.04], [2.92, 7.1, 40.22], [9.07, 9.28, 40.22], [9.07, 6.01, 38.39], [6.0, 8.19, 38.39], [1.38, 8.19, 38.39], [9.07, 9.28, 36.57], [2.92, 7.1, 36.57], [6.06, 8.19, 34.81], [9.05, 6.04, 34.86], [7.49, 10.41, 34.71], [2.79, 7.3, 33.27], [9.01, 9.43, 32.77], [8.83, 6.33, 31.27], [5.82, 8.27, 31.39], [1.5, 8.03, 31.4], [3.01, 6.65, 30.02], [3.06, 0.48, 50.73], [8.94, 12.64, 49.31], [2.79, 10.46, 49.24], [1.55, 1.54, 49.3], [5.86, 11.55, 47.76], [2.81, 0.65, 47.32], [2.92, 10.36, 45.69], [9.07, 12.54, 45.69], [4.46, 12.54, 45.69], [2.92, 0.57, 43.87], [6.0, 11.45, 43.87], [9.07, 12.54, 42.04], [2.92, 10.36, 42.04], [1.38, 1.66, 42.04], [6.0, 11.45, 40.22], [2.92, 0.57, 40.22], [2.92, 10.36, 38.39], [9.07, 12.54, 38.39], [4.46, 12.54, 38.39], [2.92, 0.57, 36.57], [6.0, 11.45, 36.57], [9.03, 12.57, 34.75], [2.89, 10.45, 34.77], [1.39, 1.61, 34.73], [5.86, 11.44, 32.87], [2.73, 0.6, 32.75], [2.69, 10.21, 30.69], [9.01, 12.52, 31.14], [4.62, 12.25, 30.56], [6.5, 11.05, 29.31], [6.14, 4.83, 50.73], [2.79, 3.94, 49.31], [5.87, 1.75, 49.24], [4.62, 5.89, 49.3], [8.94, 2.85, 47.76], [5.89, 5.0, 47.32], [6.0, 1.66, 45.69], [2.92, 3.84, 45.69], [7.54, 3.84, 45.69], [6.0, 4.92, 43.87], [9.07, 2.75, 43.87], [2.92, 3.84, 42.04], [6.0, 1.66, 42.04], [4.46, 6.01, 42.04], [9.07, 2.75, 40.22], [6.0, 4.92, 40.22], [6.0, 1.66, 38.39], [2.92, 3.84, 38.39], [7.54, 3.84, 38.39], [6.0, 4.92, 36.57], [9.07, 2.75, 36.57], [2.96, 3.79, 34.8], [5.96, 1.62, 34.72], [4.46, 6.0, 34.83], [9.05, 2.87, 32.96], [5.86, 5.04, 32.78], [6.02, 1.95, 31.04], [2.83, 3.7, 31.38], [7.6, 3.91, 31.31], [8.77, 3.54, 29.25]], "largest_force_eV_per_A": 0.024}, "notes_on_the_results": {"warnings": ["Spin–orbit coupling may close or invert InSb's gap, so its edges may be out by a few tenths of an eV.", "Sr₃BiN's bare levels, and so the dipole, are those of its partly filled plane, and may be far from a real surface's. So may the line-up, where the crystals hardly bond.", "In r²SCAN's narrower gaps the two crystals' bands overlap, so charge that passes between them may make the offsets too small.", "The comparison with measurements had no search of the whole zone, and took every spin–orbit shift from r²SCAN, so it doesn't test how the edges of InSb and Sr₃BiN are found here."]}, "run_times": ["structure search with the learned potential PET-MAD and D3 (170 atoms): 215 s on 16 vCPUs (AMD EPYC).", "r²SCAN+rVV10 potentials and edges of a bulk crystal in our DFT code, 2 runs (2 to 5 atoms): 5 s each on 16 vCPUs (AMD EPYC).", "HSE06 band edges of a bulk crystal in our DFT code, 2 runs (2 to 5 atoms): 6 s each on 16 vCPUs (AMD EPYC).", "r²SCAN+rVV10 relaxation of a slab in our DFT code, 3 runs (80 to 170 atoms): 133 to 1,030 s each on 16 vCPUs (AMD EPYC).", "r²SCAN+rVV10 single point of a slab in our DFT code, 3 runs (80 to 170 atoms): 50 to 332 s each on 16 vCPUs (AMD EPYC).", "HSE06 band edges of InSb, at listed points and over the zone, in our DFT code (2 atoms): 8 s on 16 vCPUs (AMD EPYC).", "HSE06 band edges of InSb over the zone, without and with spin–orbit coupling, each started from r²SCAN, in our DFT code (2 atoms): 74 s on 16 vCPUs (Intel Xeon).", "HSE06 band edges of Sr₃BiN, at listed points and over the zone, in our DFT code (5 atoms): 8 s on 16 vCPUs (AMD EPYC).", "HSE06 band edges of Sr₃BiN over the zone, without and with spin–orbit coupling, each started from r²SCAN, in our DFT code (5 atoms): 65 s on 16 vCPUs (Intel Xeon)."]}